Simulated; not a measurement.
{"formula": "Fr3(NH3)4F3", "space_group": "I-43d", "property": "orbital make-up of the electronic states", "method": {"name": "r²SCAN, with Löwdin's projections of the states", "program": "our DFT code", "known_error": "In our tests on 61 crystals, our DFT code and VASP agreed within 0.05 eV on a centre and 1 point on a share nine times in ten, but another choice of orbitals often changes a share by 10 to 60% of itself, and typically moves a centre by 0.1 eV, or by 0.3 for an early metal's d and 0.7 for a metal's p."}, "notes": ["Our DFT code projects the states on free atoms' orbitals, made orthogonal by Löwdin's method, and our own script averages over energy, so counts and shares are approximate.", "A shell's centre is the mean energy of the middle 80% of its filled states, over all its element's atoms, and its marks are the means around their 10% and 90% points. Its count includes its share of the bonds, so a formally empty shell has one too.", "What a shell has below the lowest energy that is counted, as in the 2s bands of N, O and F, is left out, so its count can be short.", "Energies are from the valence-band top, and states are counted down to −12 eV. A shell may have gaps between its marks, so its centre is a mean and needn't be a level. Weight in a distant band can pull a mark far out, and the centre too.", "The shares of the highest filled and the lowest empty state are means over any states that are degenerate with them. Those within 0.3 eV can differ, since a flatter band nearby can outweigh that state.", "The values leave out spin–orbit coupling.", "The remaining notes are on the crystal's structure and ground state.", "Nearly all the compounds of Fr from which the hull is built are copies of like elements' compounds, so a missing competing phase is likelier than usual.", "The gap in r²SCAN is typically 20 to 30% too narrow, by our tests."], "caution": "Some of these results are doubtful; see the notes after them.", "structure": {"cell": {"a": 10.436}, "sites": [["Fr", "12a", 0.375, 0, 0.25], ["N", "16c", 0.0945, 0.0945, 0.0945], ["H", "48e", 0.0188, 0.0574, 0.1444], ["F", "12b", 0.875, 0, 0.25]], "relaxed_in": "r²SCAN", "starting_structure": "a guess, made by putting other elements into another crystal's structure, with its cell estimated from like compounds, by learned potentials and a fit to DFT's volumes"}, "values": {"filled_shells": {"N 2p": {"electrons_per_atom": 4.4, "centre_eV": -3.18, "lower_mark_eV": -5.9, "upper_mark_eV": -0.1}, "H 1s": {"electrons_per_atom": 0.5, "centre_eV": -5.33, "lower_mark_eV": -6.0, "upper_mark_eV": -4.2}, "F 2p": {"electrons_per_atom": 5.8, "centre_eV": -1.17, "lower_mark_eV": -2.2, "upper_mark_eV": -0.9}}, "shares_within_0.3_eV_of_the_valence_band_top_percent": {"N 2p": 79, "F 2p": 10, "H 1s": 1, "the rest": 10}, "shares_within_0.3_eV_of_the_conduction_band_bottom_percent": {"H 1s": 5, "N 2p": 1, "the rest": 94}, "shares_of_the_highest_filled_state_percent": {"N 2p": 78, "F 2p": 13, "the rest": 9}, "shares_of_the_lowest_empty_state_percent": {"H 1s": 4, "the rest": 95}}, "ground_state": {"method": "r²SCAN", "program": "our DFT code", "energy_above_hull_meV_per_atom": 0, "magnetic_order": "none"}, "notes_on_the_results": {"notes": ["The rest of the states lies in shells that aren't named, such as most elements' outer s, or in no orbital, as between the atoms. At the conduction-band bottom it is so large that the named shells are a poor description. Most metals' empty p shells aren't projected on, so their neighbours' counts and shares take in part of that weight."]}, "run_times": {"this_property": ["Our DFT code, r²SCAN single point with density of states (44 atoms, 4×4×4 k-mesh, 8×8×8 k-mesh for the density of states): 72 s on 16 vCPUs (Intel Xeon)."]}}